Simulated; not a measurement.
{"series": "Paramagnetic defects on a site of Ge in rutile GeO₂, at the charge -2", "what_changes": "what is there (a small v is a vacancy)", "about": "These values are gathered from the members' own records, and the series may have further members that aren't given here. A pair of members is compared in the methods that have both. The methods disagree on it if two put it in opposite orders, each by more than any stated margin, and it's otherwise too close to tell if one is within that margin. Signs are counted likewise. A percentage is null where the mean size is within the margin. Agreement between methods doesn't show that they're right.", "quantities": [{"quantity": "the principal hyperfine coupling of ⁷³Ge, for the shell and along the axis where it's largest in HSE06, in MHz", "methods_and_checks": ["These are calculated by DFT in VASP, in HSE06, a dielectric-dependent PBE0, r²SCAN and PBEsol, all at HSE06's static structure, with no spin–orbit coupling. Even in the hybrids, a small isotropic part can be off by tens of per cent or more for that reason, as each record's tests on radicals show. Each cell has one k-point. For the same spin density a coupling goes as 1/S. Against measured couplings, HSE06's median error in size was 7% for nuclei other than transition-metal guests' own, which passed our check, and 39% for those, which missed it: d³ and d⁵ ions were too small, and the d⁷ and d⁸ ions of Co, Ni and Cu too large."], "members": [{"member": "Ag_Ge, S = 1/2", "HSE06": 4.14, "DD-PBE0": 4.1, "r²SCAN": 4.54, "PBEsol": 4.04}, {"member": "Co_Ge, S = 3/2", "HSE06": 2.39, "DD-PBE0": 2.38, "r²SCAN": 3.44, "PBEsol": 4.56}, {"member": "Cu_Ge, S = 1/2", "note": "the PAW file's error in its metal's a is large", "HSE06": 3.84, "DD-PBE0": 3.85, "r²SCAN": 4.08, "PBEsol": 6.33}, {"member": "Ni_Ge, S = 1", "note": "the PAW file's error in its metal's a is large", "HSE06": 2.47, "DD-PBE0": 2.46, "r²SCAN": 3.03, "PBEsol": 4.08}, {"member": "v_Ge, S = 1", "HSE06": 6.08, "DD-PBE0": 6.03, "r²SCAN": 6.0, "PBEsol": 5.76}], "agreement": {"margin": 1.0, "all methods": {"on_each_member's_sign": {"agree": 5, "disagree": 0}, "on_each_pair's_order": {"agree": 4, "disagree": 0, "too_close_to_tell": 6}}, "DD-PBE0 against HSE06": {"on_each_member's_sign": {"agree": 5, "disagree": 0}, "on_each_pair's_order": {"agree": 8, "disagree": 0, "too_close_to_tell": 2}, "mean_difference": -0.02, "mean_absolute_difference_as_percent_of_the_mean_size": 0.6, "mean_absolute_difference_in_changes_between_members_as_percent_of_their_mean_size": 1.7}, "r²SCAN against HSE06": {"on_each_member's_sign": {"agree": 5, "disagree": 0}, "on_each_pair's_order": {"agree": 7, "disagree": 0, "too_close_to_tell": 3}, "mean_difference": 0.434, "mean_absolute_difference_as_percent_of_the_mean_size": 12.3, "mean_absolute_difference_in_changes_between_members_as_percent_of_their_mean_size": 28.5}, "PBEsol against HSE06": {"on_each_member's_sign": {"agree": 5, "disagree": 0}, "on_each_pair's_order": {"agree": 5, "disagree": 0, "too_close_to_tell": 5}, "mean_difference": 1.17, "mean_absolute_difference_as_percent_of_the_mean_size": 35.4, "mean_absolute_difference_in_changes_between_members_as_percent_of_their_mean_size": 87.2}}}, {"quantity": "the principal hyperfine coupling of ¹⁷O, for the shell and along the axis where it's largest in HSE06, in MHz", "methods_and_checks": ["These are calculated by DFT in VASP, in HSE06, a dielectric-dependent PBE0, r²SCAN and PBEsol, all at HSE06's static structure, with no spin–orbit coupling. Even in the hybrids, a small isotropic part can be off by tens of per cent or more for that reason, as each record's tests on radicals show. Each cell has one k-point. For the same spin density a coupling goes as 1/S. Against measured couplings, HSE06's median error in size was 7% for nuclei other than transition-metal guests' own, which passed our check, and 39% for those, which missed it: d³ and d⁵ ions were too small, and the d⁷ and d⁸ ions of Co, Ni and Cu too large."], "members": [{"member": "Ag_Ge, S = 1/2", "HSE06": -127.0, "DD-PBE0": -127.0, "r²SCAN": -135.0, "PBEsol": -122.0}, {"member": "Co_Ge, S = 3/2", "HSE06": -25.7, "DD-PBE0": -25.7, "r²SCAN": -29.0, "PBEsol": -32.0}, {"member": "Cu_Ge, S = 1/2", "note": "the PAW file's error in its metal's a is large", "HSE06": -75.9, "DD-PBE0": -76.0, "r²SCAN": -88.7, "PBEsol": -87.5}, {"member": "Ni_Ge, S = 1", "note": "the PAW file's error in its metal's a is large", "HSE06": -41.2, "DD-PBE0": -41.3, "r²SCAN": -45.4, "PBEsol": -53.5}, {"member": "v_Ge, S = 1", "HSE06": -161.0, "DD-PBE0": -161.0, "r²SCAN": -173.0, "PBEsol": -103.0}], "agreement": {"margin": 1.0, "all methods": {"on_each_member's_sign": {"agree": 5, "disagree": 0}, "on_each_pair's_order": {"agree": 9, "disagree": 1}}, "DD-PBE0 against HSE06": {"on_each_member's_sign": {"agree": 5, "disagree": 0}, "on_each_pair's_order": {"agree": 10, "disagree": 0}, "mean_difference": -0.04, "mean_absolute_difference_as_percent_of_the_mean_size": 0.0, "mean_absolute_difference_in_changes_between_members_as_percent_of_their_mean_size": 0.1}, "r²SCAN against HSE06": {"on_each_member's_sign": {"agree": 5, "disagree": 0}, "on_each_pair's_order": {"agree": 10, "disagree": 0}, "mean_difference": -8.06, "mean_absolute_difference_as_percent_of_the_mean_size": 9.4, "mean_absolute_difference_in_changes_between_members_as_percent_of_their_mean_size": 7.5}, "PBEsol against HSE06": {"on_each_member's_sign": {"agree": 5, "disagree": 0}, "on_each_pair's_order": {"agree": 9, "disagree": 1}, "mean_difference": 6.56, "mean_absolute_difference_as_percent_of_the_mean_size": 21.6, "mean_absolute_difference_in_changes_between_members_as_percent_of_their_mean_size": 44.1}}}]}